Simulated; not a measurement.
{"series": "Adsorption of ZnEt2 on NHx-ended silicon nitride", "what_changes": "its form and face", "about": "These values are gathered from the members' own records, and the series may have further members that aren't given here. A pair of members is compared in the methods that have both. The methods disagree on it if two put it in opposite orders, each by more than any stated margin, and it's otherwise too close to tell if one is within that margin. Signs are counted likewise. A percentage is null where the mean size is within the margin. Agreement between methods doesn't show that they're right.", "quantities": [{"quantity": "adsorption energy, in eV", "methods_and_checks": ["Plane-wave PAW DFT, with one adsorbate in a periodic slab's cell. A learned potential proposed the poses, r²SCAN+rVV10 relaxed the best, and the other functionals took its lowest structure, which they relaxed again on metals and left as it was elsewhere, so another form may be lower in them. Each value is for the lowest structure found in which the adsorbate stays whole, counted from the clean slab and the free adsorbate, and is negative for binding. A member that reacted in every start, or in effect in its lowest structure, is missing. Reactions weren't searched for and no barrier was calculated, so a member with no remark on a lower product may be only metastable too. Members can also differ in their cell, as each one's coverage shows, and unlike surfaces in their slab's thickness and in how fully they're ended."], "members": [{"member": "β-Si₃N₄(0001) with 6.0 NH₂ and 6.0 NH per nm²", "note": "0.7 per nm²; Zn bonded to the surface's N at 2.21 Å; its class is unchecked against measurements", "r²SCAN+rVV10": -0.75, "rev-vdW-DF2": -0.52, "RPBE-D3": -0.74, "HSE06-D3": -0.77, "ωB97M-V": -0.76}, {"member": "β-Si₃N₄(10-10) with 4.5 NH₂ and 4.5 NH per nm²", "note": "0.8 per nm²; Zn bonded to the surface's N at 2.16 Å; its class is unchecked against measurements", "r²SCAN+rVV10": -1.08, "rev-vdW-DF2": -0.83, "RPBE-D3": -1.03, "HSE06-D3": -1.17, "ωB97M-V": -1.15}, {"member": "amorphous Si₃N₄ with 4.3 NH₂ and 4.3 NH per nm²", "note": "0.4 per nm²; Zn bonded to the surface's N at 2.29 Å; counted from a metastable form of the clean slab; its class is unchecked against measurements", "r²SCAN+rVV10": -1.07, "rev-vdW-DF2": -0.79, "RPBE-D3": -1.0, "HSE06-D3": -1.11, "ωB97M-V": -1.08}], "agreement": {"margin": 0.05, "all methods": {"on_each_member's_sign": {"agree": 3, "disagree": 0}, "on_each_pair's_order": {"agree": 2, "disagree": 0, "too_close_to_tell": 1}}, "rev-vdW-DF2 against r²SCAN+rVV10": {"on_each_member's_sign": {"agree": 3, "disagree": 0}, "on_each_pair's_order": {"agree": 2, "disagree": 0, "too_close_to_tell": 1}, "mean_difference": 0.253, "mean_absolute_difference_as_percent_of_the_mean_size": 26.2, "mean_absolute_difference_in_changes_between_members_as_percent_of_their_mean_size": 15.2}, "RPBE-D3 against r²SCAN+rVV10": {"on_each_member's_sign": {"agree": 3, "disagree": 0}, "on_each_pair's_order": {"agree": 2, "disagree": 0, "too_close_to_tell": 1}, "mean_difference": 0.0433, "mean_absolute_difference_as_percent_of_the_mean_size": 4.5, "mean_absolute_difference_in_changes_between_members_as_percent_of_their_mean_size": 18.2}, "HSE06-D3 against r²SCAN+rVV10": {"on_each_member's_sign": {"agree": 3, "disagree": 0}, "on_each_pair's_order": {"agree": 2, "disagree": 0, "too_close_to_tell": 1}, "mean_difference": -0.05, "mean_absolute_difference_as_percent_of_the_mean_size": 5.2, "mean_absolute_difference_in_changes_between_members_as_percent_of_their_mean_size": 21.2}, "ωB97M-V against r²SCAN+rVV10": {"on_each_member's_sign": {"agree": 3, "disagree": 0}, "on_each_pair's_order": {"agree": 2, "disagree": 0, "too_close_to_tell": 1}, "mean_difference": -0.03, "mean_absolute_difference_as_percent_of_the_mean_size": 3.1, "mean_absolute_difference_in_changes_between_members_as_percent_of_their_mean_size": 18.2}}}]}